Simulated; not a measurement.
{"title": "Ga(C₂H₅)₃(g) → Ga(C₂H₅)₂* + C₂H₅*, at an adatom and the nearest rest atom (bare Al and bare Al) on AlN(0001)-2×2 with Al adatoms", "sort": "dissociative adsorption", "series": [{"series": "dissociative adsorption, as the reaction changes (crystal: AlN; face: (0001)-2×2 with metal adatoms; cover of the other sites: none; at an adatom and the nearest rest atom (bare Al and bare Al))", "what_changes": "the reaction", "here": "Ga(C₂H₅)₃(g) → Ga(C₂H₅)₂* + C₂H₅*"}, {"series": "dissociative adsorption, as the crystal changes (reaction: Ga(C₂H₅)₃(g) → Ga(C₂H₅)₂* + C₂H₅*; face: (0001)-2×2 with metal adatoms; cover of the other sites: none; site: an adatom and the nearest rest atom)", "what_changes": "the crystal", "here": "AlN, at an adatom and the nearest rest atom (bare Al and bare Al)"}, {"series": "dissociative adsorption, as the face changes (reaction: Ga(C₂H₅)₃(g) → Ga(C₂H₅)₂* + C₂H₅*; crystal: AlN; cover of the other sites: none)", "what_changes": "the face", "here": "(0001)-2×2 with metal adatoms, at an adatom and the nearest rest atom (bare Al and bare Al)"}], "method": "The structures were to be converged with r²SCAN+rVV10 on a slab, in the DFT code, after any search for them with a learned potential.", "no_result": "The search with the potential found no path. Nor did the potential find a product that holds together.", "run_times": ["relaxations with the learned potential PET-MAD and D3(BJ) (120 atoms): 37 s on 8 vCPUs (AMD EPYC).", "search for the step's paths with the learned potential PET-MAD and D3(BJ) (142 atoms): 7,857 s on 16 vCPUs (AMD EPYC).", "search for the lowest product with the learned potential PET-MAD and D3(BJ) (142 atoms): 496 s on 16 vCPUs (AMD EPYC).", "r²SCAN+rVV10 relaxation, with the learned potential PET-MAD choosing the steps (120 atoms): 145 s on 16 vCPUs (Intel Xeon).", "r²SCAN+rVV10 single point, with a search for lower electronic states (120 atoms): 160 s on 16 vCPUs (AMD EPYC).", "r²SCAN+rVV10 relaxation of a molecule in the DFT code, with the learned potential PET-MAD choosing the steps (22 atoms): 243 s on 8 vCPUs (Intel Xeon).", "r²SCAN+rVV10 single point of a molecule in the DFT code, with a search for lower electronic states (22 atoms): 58 s on 8 vCPUs (Intel Xeon)."]}